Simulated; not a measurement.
{"property": "how strain changes a point defect's energies", "host": "silicon", "formula": "Si", "defect": "Re on a site of Si", "symbol": "Re_Si", "method": "Plane-wave PAW DFT, in a supercell of 256 sites with one k-point away from Γ, Gaussian smearing of 0.01 eV and no symmetry, at 0 K and without vibrations, dispersion or spin–orbit coupling. Each charge starts from its own lowest site, structure and spin, which a search of many sites, rebonded shapes and random moves had found in r²SCAN and HSE06, without strain. HSE06 relaxed the atoms to 0.005 eV/Å without strain, and to 0.01 at each strain of the series. DD-r²SCAN and r²SCAN each moved the atoms again, without strain. Each method has its own lattice and elastic constants, and its cutoff's middle is 390 eV in HSE06, 450 eV in DD-r²SCAN and 450 eV in r²SCAN. DD-r²SCAN is a dielectric-dependent global hybrid on r²SCAN, whose 8.5% of exact exchange is the inverse of r²SCAN's optical permittivity. G₀W₀ gives only the slope of the host's gap, on r²SCAN's orbitals and lattice and among 6×6×6 k-points, and warned that its gap or screening isn't converged. Each relaxed cell was searched for lower electronic states, with an open shell's net spin held. A strained one starts from the unstrained structure and magnetic order, so another form may come lower under strain. Dipoles come from the stress less the perfect supercell's, averaged over the defect's own symmetry. Charged formation energies have Kumagai and Oba's correction, with r²SCAN's static permittivity and its slope in the strain. Their dipoles take the band edge's own slope, in place of the program's estimated offset.", "known_error": "Against measurements, and as a share of their mean size, HSE06 missed the volumes of 12 dopants in Si, Ge, GaAs and diamond by 20% on average, the pressure shifts of 16 levels in Si, Ge, GaAs and InP by 19%, and the traceless dipoles of 6 defects in Si and diamond by 26%, with every clear sign right. Most of those levels' shifts are largely the band's own. No other host was checked, and so no oxide or nitride.", "definitions": "Strain and stress are positive in tension. The conventional cell's a lies along x and its b in the plane of x and y, and tensors are listed as xx, yy, zz, yz, xz and xy. The elastic dipole is minus the formation energy's slope in the strain, with the atoms' chemical potentials fixed. The relaxation volume is that energy's slope in the pressure, where 1 Å³ is 6.24 meV/GPa. It's the crystal's change of volume at a fixed number of sites. An atom's listed neighbours are only its nearest, and may leave out bonds that are over about a tenth longer. A charged defect's values depend on where its electrons go, and have the Fermi level tied to the valence band's top unless they name the conduction band. Where a strain splits either edge, dipoles and slopes take its mean, while the series takes the highest valence state and the lowest conduction one. Under biaxial strain the crystal is a film on the named plane with a free face, and under uniaxial stress a bar along the named direction with free sides, both by linear elasticity. Slopes are for the printed orientation under each equivalent plane or direction. The series takes at each sign the one that lowers the energy most, as if the defect could turn. Each charge is oriented and turned by itself, so the difference of two charges' printed slopes needn't be a level's.", "notes": [], "host_crystal": {"space_group": "Fd-3m", "a_b_c_Å": {"HSE06": [5.439, 5.439, 5.439], "DD-r²SCAN": [5.438, 5.438, 5.438], "r²SCAN": [5.444, 5.444, 5.444]}, "volume_per_atom_Å3": {"HSE06": 20.11, "DD-r²SCAN": 20.1, "r²SCAN": 20.17}, "bulk_modulus_GPa": {"HSE06": 98, "DD-r²SCAN": 99, "r²SCAN": 97}, "elastic_constants_in_HSE06_GPa": {"C11": 169, "C12": 63, "C44": 81}, "band_gap_eV": {"HSE06": 1.14, "DD-r²SCAN": 1.13, "r²SCAN": 0.77}, "gap_under_pressure_meV_per_GPa": {"HSE06": -17.8, "DD-r²SCAN": -17.0, "r²SCAN": -17.7, "G₀W₀": -15.4}, "dipole_to_add_per_unit_charge_for_the_conduction_band_in_HSE06_eV": [-1.7, -1.7, -1.7, 0.0, 0.0, 0.0]}, "states": [{"charge": 1, "net_spin_μB": 2, "structure_in_HSE06": {"point_group_within_0.04_Å": "-43m", "in_words": "One Re has 4 Si at 2.41 Å, and lies on a site of Si, which in the perfect crystal has 4 neighbours at a mean 2.35 Å. The largest moments, in μB, are 1.62 on Re.", "nearest_atoms_Å": ["Re 0.00 0.00 0.00", "Si 1.39 1.39 1.39", "Si 1.39 -1.39 -1.39", "Si -1.39 1.39 -1.39", "Si -1.39 -1.39 1.39"]}, "Bader_charges_and_volumes_in_HSE06": "Re -1.14 e and 30.0 Å³", "elastic_dipole_eV": {"HSE06": [2.1, 2.1, 2.1, 0.0, 0.0, 0.0], "DD-r²SCAN": [2.1, 2.1, 2.1, 0.0, 0.0, 0.0], "r²SCAN": [2.0, 2.0, 2.0, 0.0, 0.0, 0.0]}, "relaxation_volume_Å3": {"HSE06": 3.4, "DD-r²SCAN": 3.4, "r²SCAN": 3.3}, "relaxation_volume_with_the_Fermi_level_at_the_conduction_band_Å3": {"HSE06": 0.6, "DD-r²SCAN": 0.7, "r²SCAN": 0.4}, "slopes_of_the_formation_energy": {"meV_per_%_of_biaxial_strain": {"(0 0 1), (0 1 0), (1 0 0)": {"HSE06": -26, "DD-r²SCAN": -27, "r²SCAN": -25}}, "meV_per_%_of_strain_under_uniaxial_stress": {"[1 1 0], [1 -1 0], [1 0 -1], [0 1 1], [1 0 1], [0 1 -1]": {"HSE06": -12, "DD-r²SCAN": -12, "r²SCAN": -12}}}}, {"charge": 0, "net_spin_μB": 1, "structure_in_HSE06": {"point_group_within_0.04_Å": "-42m", "in_words": "One Re has 4 Si at 2.37 Å, and lies on a site of Si, which in the perfect crystal has 4 neighbours at a mean 2.35 Å. The largest moments, in μB, are 0.81 on Re.", "nearest_atoms_Å": ["Re 0.00 0.00 0.00", "Si 1.36 1.37 1.37", "Si 1.36 -1.37 -1.37", "Si -1.36 1.37 -1.37", "Si -1.36 -1.37 1.37"]}, "Bader_charges_and_volumes_in_HSE06": "Re -1.23 e and 29.5 Å³", "elastic_dipole_eV": {"HSE06": [2.2, 0.7, 0.7, 0.0, 0.0, 0.0], "DD-r²SCAN": [2.2, 0.7, 0.7, 0.0, 0.0, 0.0], "r²SCAN": [2.1, 0.5, 0.5, 0.0, 0.0, 0.0]}, "relaxation_volume_Å3": {"HSE06": 1.9, "DD-r²SCAN": 1.9, "r²SCAN": 1.7}, "slopes_of_the_formation_energy": {"meV_per_%_of_biaxial_strain": {"(0 0 1), (0 1 0)": {"HSE06": -23, "DD-r²SCAN": -24, "r²SCAN": -22}, "(1 0 0)": {"HSE06": 2, "DD-r²SCAN": 3, "r²SCAN": 4}}, "meV_per_%_of_strain_under_uniaxial_stress": {"[1 1 0], [1 -1 0], [1 0 -1], [1 0 1]": {"HSE06": -11, "DD-r²SCAN": -11, "r²SCAN": -10}, "[0 1 1], [0 1 -1]": {"HSE06": 1, "DD-r²SCAN": 1, "r²SCAN": 2}}}}, {"charge": -1, "net_spin_μB": 0, "structure_in_HSE06": {"point_group_within_0.04_Å": "-43m", "in_words": "One Re has 4 Si at 2.34 Å, and lies on a site of Si, which in the perfect crystal has 4 neighbours at a mean 2.35 Å.", "nearest_atoms_Å": ["Re 0.00 0.00 0.00", "Si 1.35 1.35 1.35", "Si 1.35 -1.35 -1.35", "Si -1.35 1.35 -1.35", "Si -1.35 -1.35 1.35"]}, "Bader_charges_and_volumes_in_HSE06": "Re -1.16 e and 28.4 Å³", "elastic_dipole_eV": {"HSE06": [0.4, 0.4, 0.4, 0.0, 0.0, 0.0], "DD-r²SCAN": [0.4, 0.4, 0.4, 0.0, 0.0, 0.0], "r²SCAN": [0.2, 0.2, 0.2, 0.0, 0.0, 0.0]}, "relaxation_volume_Å3": {"HSE06": 0.7, "DD-r²SCAN": 0.6, "r²SCAN": 0.3}, "relaxation_volume_with_the_Fermi_level_at_the_conduction_band_Å3": {"HSE06": 3.5, "DD-r²SCAN": 3.3, "r²SCAN": 3.2}, "slopes_of_the_formation_energy": {"meV_per_%_of_biaxial_strain": {"(0 0 1), (0 1 0), (1 0 0)": {"HSE06": -5, "DD-r²SCAN": -5, "r²SCAN": -3}}, "meV_per_%_of_strain_under_uniaxial_stress": {"[1 1 0], [1 -1 0], [1 0 -1], [0 1 1], [1 0 1], [0 1 -1]": {"HSE06": -2, "DD-r²SCAN": -2, "r²SCAN": -1}}}}], "levels": [{"transition": "(+1/0)", "notes": ["In r²SCAN it lies outside the gap."], "above_the_valence_band_eV": {"HSE06": 0.03, "DD-r²SCAN": 0.03, "r²SCAN": -0.15}, "growth_of_its_distance_from_the_valence_band_meV_per_GPa": {"HSE06": -9, "DD-r²SCAN": -9, "r²SCAN": -10}, "growth_of_its_distance_from_the_conduction_band_meV_per_GPa": {"HSE06": -8, "DD-r²SCAN": -8, "r²SCAN": -8}}, {"transition": "(0/-1)", "above_the_valence_band_eV": {"HSE06": 0.46, "DD-r²SCAN": 0.42, "r²SCAN": 0.2}, "growth_of_its_distance_from_the_valence_band_meV_per_GPa": {"HSE06": -8, "DD-r²SCAN": -8, "r²SCAN": -9}, "growth_of_its_distance_from_the_conduction_band_meV_per_GPa": {"HSE06": -10, "DD-r²SCAN": -9, "r²SCAN": -9}}], "agreement_of_the_methods": "Each of the defect's volumes and slopes has 3 methods. Of the 11 that aren't close to zero, they agree on every sign, and their range is a median 7% of the largest size. They agree on the order of the charges' volumes.", "series_in_HSE06": {"hydrostatic_pressure": {"volume_change_%": [-1.5, 0.0, 1.5], "pressure_GPa": [1.52, 0.0, -1.42], "band_gap_eV": [1.109, 1.136, 1.162], "charge_+1": {"change_in_formation_energy_meV": [32, 0, -31], "the_same_at_the_conduction_band_meV": [5, 0, -5], "mean_distance_from_Re_to_its_4_nearest_Si_Å": [2.399, 2.408, 2.417]}, "charge_0": {"change_in_formation_energy_meV": [18, 0, -17], "mean_distance_from_Re_to_its_4_nearest_Si_Å": [2.363, 2.372, 2.381]}, "charge_-1": {"change_in_formation_energy_meV": [6, 0, -6], "mean_distance_from_Re_to_its_4_nearest_Si_Å": [2.331, 2.339, 2.347]}, "(+1/0)_above_the_valence_band_eV": [0.013, 0.027, 0.041], "(0/-1)_above_the_valence_band_eV": [0.45, 0.462, 0.473]}, "biaxial_strain_on_(0 0 1)_unless_another_is_named": {"strain_%": [-2.0, -1.0, 0.0, 1.0, 2.0], "stress_GPa": [-3.92, -1.9, 0.0, 1.8, 3.49], "volume_change_per_unit_strain": 1.26, "band_gap_eV": [0.89, 1.015, 1.136, 0.965, 0.799], "rise_of_the_valence_top_beyond_its_mean_slope_meV": [97, 46, 0, 86, 169], "what_spin–orbit_coupling_would_add_to_that_rise_meV": [0, 0, 0, -14, -16], "charge_+1": {"change_in_formation_energy_meV": [125, 66, 0, 55, 99], "the_same_at_the_conduction_band_meV": [-121, -55, 0, -116, -238], "mean_distance_from_Re_to_its_4_nearest_Si_Å": [2.393, 2.4, 2.408, 2.416, 2.424]}, "charge_0": {"plane": ["(1 0 0)", "(1 0 0)", null, "(0 0 1)", "(0 0 1)"], "change_in_formation_energy_meV": [-27, -7, 0, -30, -68], "mean_distance_from_Re_to_its_4_nearest_Si_Å": [2.359, 2.365, 2.372, 2.379, 2.387]}, "charge_-1": {"change_in_formation_energy_meV": [-99, -44, 0, -93, -188], "mean_distance_from_Re_to_its_4_nearest_Si_Å": [2.326, 2.332, 2.339, 2.345, 2.352]}, "(+1/0)_above_the_valence_band_eV": [-0.124, -0.047, 0.027, -0.058, -0.14], "notes": ["At -2%, -1%, +1% and +2%, (+1/0) lies in the valence band, so the charge +1 isn't stable in the gap there, though the supercell holds it."], "(0/-1)_above_the_valence_band_eV": [0.391, 0.426, 0.462, 0.399, 0.343]}, "uniaxial_stress_along_[1 1 0]_unless_another_is_named": {"strain_%": [-1.0, 0.0, 1.0], "stress_GPa": [-1.76, 0.0, 1.7], "volume_change_per_unit_strain": 0.59, "band_gap_eV": [1.027, 1.136, 1.048], "rise_of_the_valence_top_beyond_its_mean_slope_meV": [74, 0, 40], "what_spin–orbit_coupling_would_add_to_that_rise_meV": [-13, 0, -5], "charge_+1": {"change_in_formation_energy_meV": [82, 0, 24], "the_same_at_the_conduction_band_meV": [-27, 0, -64], "mean_distance_from_Re_to_its_4_nearest_Si_Å": [2.404, 2.408, 2.412]}, "charge_0": {"direction": ["[0 1 1]", null, "[1 1 0]"], "change_in_formation_energy_meV": [-5, 0, -14], "mean_distance_from_Re_to_its_4_nearest_Si_Å": [2.369, 2.372, 2.376]}, "charge_-1": {"change_in_formation_energy_meV": [-73, 0, -44], "mean_distance_from_Re_to_its_4_nearest_Si_Å": [2.336, 2.339, 2.342]}, "(+1/0)_above_the_valence_band_eV": [-0.06, 0.027, -0.01], "notes": ["At -1% and +1%, (+1/0) lies in the valence band, so the charge +1 isn't stable in the gap there, though the supercell holds it."], "(0/-1)_above_the_valence_band_eV": [0.394, 0.462, 0.432]}}, "run_times": ["HSE06 relaxation and search for lower states of the perfect supercell, in the DFT code (256 atoms): 30 s on one H200.", "HSE06 relaxation and search for lower states, in the DFT code, 3 runs (256 atoms): 45 to 126 s each on one H200.", "HSE06 relaxations and searches for lower states under strain of the perfect supercell, in the DFT code, 2 runs (256 atoms): 59 to 105 s each on one H100.", "HSE06 relaxations and searches for lower states under strain of the perfect supercell, in the DFT code, 3 runs (256 atoms): 61 to 110 s each on one H200.", "HSE06 relaxations and searches for lower states under strain, in the DFT code, 3 runs (256 atoms): 258 to 779 s each on one H200.", "DD-r²SCAN relaxation and search for lower states of the perfect supercell, in the DFT code (256 atoms): 47 s on one H200.", "DD-r²SCAN relaxation and search for lower states, in the DFT code, 3 runs (256 atoms): 56 to 160 s each on one H200.", "r²SCAN relaxation and search for lower states of the perfect supercell, in the DFT code (256 atoms): 158 s on 16 vCPUs (AMD EPYC).", "r²SCAN relaxation and search for lower states, in the DFT code, 3 runs (256 atoms): 361 to 718 s each on 16 vCPUs (AMD EPYC, Intel Xeon)."]}